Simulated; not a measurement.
{"series": "Diffusion of Li along grain boundaries of Ru (hcp)", "what_changes": "the boundary", "about": "These values are gathered from the members' own records, and the series may have further members that aren't given here. A pair of members is compared in the methods that have both. The methods disagree on it if two put it in opposite orders, each by more than any stated margin, and it's otherwise too close to tell if one is within that margin. Signs are counted likewise. A percentage is null where the mean size is within the margin. Agreement between methods doesn't show that they're right.", "quantities": [{"quantity": "activation energy in the easiest direction, in eV", "methods_and_checks": ["r²SCAN forms and saddles in the DFT code, from a learned potential's search, with the other methods as single points on those structures, scaled to their own lattices. They're at 0 K, with one defect in a small periodic cell. Each activation energy counts from the lowest state in its own cell, so a boundary that binds the mover can have a higher one than the crystal and still carry more. H, B, C, N and O were made to travel only as interstitials. This sort missed its lab check, of activation energies in metals. Differences between guests in one metal were off by 0.41 eV, or 148% of their measured size. Differences between metals' self-diffusion were off by 0.50 eV, or 54% of their measured size. Most guests' measurements are of the triple product, which includes segregation, and were compared with the route's top over the guest in the perfect crystal. The median of three of our higher-energy boundaries stood for a polycrystal. Each was taken in its easiest direction, though a real polycrystal needs the harder ones too."], "members": [{"member": "(10-11)[1-210] symmetric tilt boundary", "r²SCAN": 3.8, "PBEsol": 4.04, "RPBE": 3.54}, {"member": "(11-22)[1-100] symmetric tilt boundary", "r²SCAN": 3.52, "PBEsol": 3.73, "RPBE": 3.27}, {"member": "(10-12)[1-210] symmetric tilt boundary", "r²SCAN": 2.61, "PBEsol": 2.7, "RPBE": 2.54}, {"member": "(11-21)[1-100] symmetric tilt boundary", "r²SCAN": 3.17, "PBEsol": 3.38, "RPBE": 2.99}, {"member": "Σ7 (21-30)[0001] symmetric tilt boundary", "r²SCAN": 1.92, "PBEsol": 1.89, "RPBE": 1.86}], "agreement": {"margin": 0.05, "all methods": {"on_each_member's_sign": {"agree": 5, "disagree": 0}, "on_each_pair's_order": {"agree": 10, "disagree": 0}}, "PBEsol against r²SCAN": {"on_each_member's_sign": {"agree": 5, "disagree": 0}, "on_each_pair's_order": {"agree": 10, "disagree": 0}, "mean_difference": 0.144, "mean_absolute_difference_as_percent_of_the_mean_size": 5.2, "mean_absolute_difference_in_changes_between_members_as_percent_of_their_mean_size": 14.1}, "RPBE against r²SCAN": {"on_each_member's_sign": {"agree": 5, "disagree": 0}, "on_each_pair's_order": {"agree": 10, "disagree": 0}, "mean_difference": -0.164, "mean_absolute_difference_as_percent_of_the_mean_size": 5.5, "mean_absolute_difference_in_changes_between_members_as_percent_of_their_mean_size": 12.4}}}, {"quantity": "segregation energy of the lowest state, in eV (negative where it's bound)", "methods_and_checks": ["r²SCAN forms and saddles in the DFT code, from a learned potential's search, with the other methods as single points on those structures, scaled to their own lattices. They're at 0 K, with one defect in a small periodic cell. Each activation energy counts from the lowest state in its own cell, so a boundary that binds the mover can have a higher one than the crystal and still carry more. H, B, C, N and O were made to travel only as interstitials. This sort missed its lab check, of activation energies in metals. Differences between guests in one metal were off by 0.41 eV, or 148% of their measured size. Differences between metals' self-diffusion were off by 0.50 eV, or 54% of their measured size. Most guests' measurements are of the triple product, which includes segregation, and were compared with the route's top over the guest in the perfect crystal. The median of three of our higher-energy boundaries stood for a polycrystal. Each was taken in its easiest direction, though a real polycrystal needs the harder ones too."], "members": [{"member": "(10-11)[1-210] symmetric tilt boundary"}, {"member": "(11-22)[1-100] symmetric tilt boundary"}, {"member": "(10-12)[1-210] symmetric tilt boundary"}, {"member": "(11-21)[1-100] symmetric tilt boundary"}, {"member": "Σ7 (21-30)[0001] symmetric tilt boundary"}]}, {"quantity": "activation energy in the easiest direction less the perfect crystal's, in eV", "methods_and_checks": ["r²SCAN forms and saddles in the DFT code, from a learned potential's search, with the other methods as single points on those structures, scaled to their own lattices. They're at 0 K, with one defect in a small periodic cell. Each activation energy counts from the lowest state in its own cell, so a boundary that binds the mover can have a higher one than the crystal and still carry more. H, B, C, N and O were made to travel only as interstitials. This sort missed its lab check, of activation energies in metals. Differences between guests in one metal were off by 0.41 eV, or 148% of their measured size. Differences between metals' self-diffusion were off by 0.50 eV, or 54% of their measured size. Most guests' measurements are of the triple product, which includes segregation, and were compared with the route's top over the guest in the perfect crystal. The median of three of our higher-energy boundaries stood for a polycrystal. Each was taken in its easiest direction, though a real polycrystal needs the harder ones too."], "members": [{"member": "(10-11)[1-210] symmetric tilt boundary", "PBEsol": -0.42}, {"member": "(11-22)[1-100] symmetric tilt boundary", "r²SCAN": -0.88, "RPBE": -1.05}, {"member": "(10-12)[1-210] symmetric tilt boundary", "r²SCAN": -1.78, "PBEsol": -1.76, "RPBE": -1.77}, {"member": "(11-21)[1-100] symmetric tilt boundary", "PBEsol": -1.08, "RPBE": -1.33}, {"member": "Σ7 (21-30)[0001] symmetric tilt boundary", "r²SCAN": -2.48, "PBEsol": -2.57, "RPBE": -2.46}]}, {"quantity": "activation energy of that mover's dilute flux in the easiest direction less the perfect crystal's, in eV (with the segregation energy counted)", "methods_and_checks": ["r²SCAN forms and saddles in the DFT code, from a learned potential's search, with the other methods as single points on those structures, scaled to their own lattices. They're at 0 K, with one defect in a small periodic cell. Each activation energy counts from the lowest state in its own cell, so a boundary that binds the mover can have a higher one than the crystal and still carry more. H, B, C, N and O were made to travel only as interstitials. This sort missed its lab check, of activation energies in metals. Differences between guests in one metal were off by 0.41 eV, or 148% of their measured size. Differences between metals' self-diffusion were off by 0.50 eV, or 54% of their measured size. Most guests' measurements are of the triple product, which includes segregation, and were compared with the route's top over the guest in the perfect crystal. The median of three of our higher-energy boundaries stood for a polycrystal. Each was taken in its easiest direction, though a real polycrystal needs the harder ones too."], "members": [{"member": "(10-11)[1-210] symmetric tilt boundary"}, {"member": "(11-22)[1-100] symmetric tilt boundary"}, {"member": "(10-12)[1-210] symmetric tilt boundary", "r²SCAN": -2.51, "PBEsol": -2.54, "RPBE": -2.42}, {"member": "(11-21)[1-100] symmetric tilt boundary", "r²SCAN": -1.95, "PBEsol": -1.82, "RPBE": -1.98}, {"member": "Σ7 (21-30)[0001] symmetric tilt boundary", "r²SCAN": -3.73, "PBEsol": -3.79, "RPBE": -3.62}]}]}